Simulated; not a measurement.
{"material": "Cmcm TaB(010) on F-43m SiC(110)", "family": "metals on semiconductors and insulators", "design": {"substrate": "SiC", "film": "TaB", "fit": 1}, "method": "One abrupt interface between two stoichiometric slabs in vacuum, at 0 K, with the film strained to the substrate. Indices are on the axes of each space group's standard setting. Each crystal was relaxed beforehand in r²SCAN+rVV10 in VASP. The learned potential PET-MAD ranked its faces and endings, and with D3 chose the arrangement, and but for magnetic metals and some other magnets set the film's thinning and inner displacements and each slab's far face, which DFT holds as they are. r²SCAN+rVV10 in our DFT code (PAW, 480 eV, dipole correction) relaxed up to 6 Å on each side of the interface, and the same atoms of each slab alone, for up to three pairs of endings. The values are those of the pair with the highest work of separation less the cost of its two cuts, which is the potential's less what the bare slabs gain in DFT. Band edges are those of the unstrained bulk crystals in HSE06, plus any spin–orbit shift from r²SCAN in VASP, lined up by the atoms' potentials in each slab's middle, and followed to the interface along any field there.", "check_against_measurements": {"summary": "The barriers were compared with published measurements on 249 pairs, whatever face was measured and with a pair's two barriers related by its measured gap, and were 0.45 eV off for electrons and 0.53 for holes (root mean square), with the largest misses on wide gaps. Their differences between two substrates under one metal beat predicting none, though for electrons only narrowly without the gaps of over 5 eV, but those between two metals on one substrate didn't: they were 0.44 eV off against 0.38, though 70% of those measured at 0.2 eV or more had the right sign. The works were compared with those of 62 pairs, mostly from liquid drops on ceramics or glass and then raised by 28% (the median by which the solid metals' calculated surface energies exceed their liquids' measured surface tensions), and were 0.76 J/m² too high on average, most of all on nitrides, SiC and diamond, and their differences were worse than predicting none (1.04 against 0.54 J/m²). The dipole is unchecked. Where two metals' barriers were calculated to differ by 0.65 eV or more, the measured difference was typically a third of that, so a ranking of metals is the calculation's, and may not hold in real contacts. The 25 electron barriers that were calculated at 0.6 eV or less, with 1.5 eV or more for holes, were 0.5 eV too low on average. About a fifth of the library was added after this comparison: most of its magnets, ordered alloys and semimetals, every crystal of over 24 atoms, and those with Pr, Nd or a noble gas. Eleven electron barriers with those metals, seven of them Cr's, were then 0.77 eV off, or 0.43 without Cr on BN, which was 2.2 eV too low. Three more were stopped unfinished.", "properties": {"electron barrier": {"bar": "missed, with an error in a change of substrate of 0.63 eV, against a bar of 0.40 and 1.31 for predicting no change", "least_change_taken_as_resolved": "0.65 eV"}, "hole barrier": {"bar": "missed, with an error in a change of substrate of 0.80 eV, against a bar of 0.40 and 1.71 for predicting no change", "least_change_taken_as_resolved": "0.8 eV"}}, "failed": {"a barrier's change between two metals on one substrate": "an error of 0.44 eV, against a bar of 0.40 and 0.38 for predicting no change", "work of separation": "an error in a change of 1.04 J/m², against a bar of 0.45 and 0.54 for predicting no change"}}, "known_limit": "Against measurements of liquid metals on crystals with a gap, this method's works of separation did worse than predicting no change. They are those of ideal, clean faces, and can be many times the measured ones, above all on diamond, SiC and nitrides. Our DFT code often warns that a k-mesh, which is shifted off Γ, lacks the crystal's symmetry. For 107 bulk crystals with that warning, the HSE06 gaps were within 0.1 eV of VASP's. Its effect on the slabs is untested.", "warnings": ["Nothing tests whether the two crystals would react, or whether this interface could be grown. Other faces, endings or oxygen contents can give very different values."], "caution": "Some of these results are doubtful; see the notes after them.", "substrate": {"formula": "SiC", "space_group": "F-43m", "lattice_lengths_A": [4.35, 4.35, 4.35], "face": "(110)", "cells_in_the_ending": 1, "outer_planes_before_relaxing": "SiC, SiC at 1.5 Å", "hse06_gap_eV": 2.22, "r2scan_rvv10_gap_without_spin_orbit_coupling_eV": 1.68, "spin_orbit_coupling_included": false, "bare_ionisation_energy_eV": 6.72, "bare_electron_affinity_eV": 4.49}, "film": {"formula": "TaB", "space_group": "Cmcm", "lattice_lengths_A": [3.273, 8.664, 3.15], "face": "(010)", "cells_in_the_ending": 1, "outer_planes_before_relaxing": "Ta, B at 0.7 Å, B at 1.8 Å, Ta at 2.5 Å", "note": "The lattice lengths are the unstrained crystal's, and the bare levels the strained film's.", "bare_work_function_eV": 4.51}, "fit": "4 cells of TaB(010) on 3 of SiC(110), with [001] along [1-10], in 40.1 Å² and 120 atoms; the film is strained by −0.3% and −2.4% in the plane and +0.9% along its normal", "values": {"electron_barrier_eV": 0.66, "hole_barrier_eV": 1.56, "work_of_separation_J_per_m2": 5.15, "shortest_distance_across_A": 2.11, "interface_dipole_eV": -0.65}, "standard_errors": {}, "definitions": {"electron_barrier_eV": "The substrate's conduction edge less the Fermi level.", "hole_barrier_eV": "The Fermi level less the substrate's valence edge.", "work_of_separation_J_per_m2": "The energy to part the interface into two relaxed slabs, with the film still strained.", "shortest_distance_across_A": "The shortest distance between an atom of the substrate and one of the film.", "interface_dipole_eV": "How far joining raises the film's levels against the substrate's, from where a common vacuum level puts them."}, "search": ["the learned potential PET-MAD, with D3's dispersion, relaxed 32 placings of 2 pairs of endings, and has a work of separation of 4.79 J/m² for this one", "SiC ends, before relaxing and in one cell of its face, in SiC, SiC at 1.5 Å", "TaB ends, before relaxing and in one cell of its face, in Ta, B at 0.7 Å, B at 1.8 Å, Ta at 2.5 Å"], "other_endings": ["in the same DFT with TaB ending in B, Ta at 0.7 Å, Ta at 2.5 Å, which ranks 2.20 J/m² behind: electron barrier 0.65 eV, hole barrier 1.57 eV, dipole −0.25 eV and work of separation 3.01 J/m² (its joined cell's furthest atom, of C, moved 0.44 Å; less sure, for states deep in a bare slab's gap)"], "bonding": "shortest distance across 2.11 Å (Ta–C, the film's atom first); contacts within 1.17 times their covalent radii and 0.7 Å of both atoms' shortest: Ta–C 10.0 per nm² at 2.11–2.53 Å, Ta–Si 14.9 per nm² at 2.62–2.90 Å", "structure": {"cell_A": [[3.076, 0.0, 0.0], [0.0, 13.051, 0.0], [0.0, 0.0, 43.2]], "symbols": "Si C Si C Si C Si C Si C Si C Si C Si C Si C Si C Si C Si C Si C Si C Si C Si C Si C Si C Si C Si C Si C Si C Si C Si C Si C Si C Si C Si C Si C Si C Si C Si C Si C Si C Si C Si C Ta B B Ta Ta B B Ta Ta B B Ta Ta B B Ta Ta B B Ta Ta B B Ta Ta B B Ta Ta B B Ta Ta B B Ta Ta B B Ta Ta B B Ta Ta B B Ta", "substrate_atoms": 72, "positions_from_the_learned_potential_A": [[1.53, 1.95, 6.78], [3.07, 1.13, 6.54], [3.08, 0.0, 8.01], [1.54, 3.29, 8.04], [1.54, 2.17, 9.62], [3.07, 1.08, 9.59], [3.08, 0.0, 11.13], [1.54, 3.27, 11.13], [1.54, 2.18, 12.67], [0.0, 1.09, 12.67], [0.0, 0.0, 14.21], [1.54, 3.26, 14.21], [1.54, 2.18, 15.74], [0.0, 1.09, 15.74], [0.0, 0.0, 17.28], [1.54, 3.26, 17.28], [1.54, 2.16, 18.82], [0.0, 1.08, 18.82], [0.0, 0.01, 20.38], [1.54, 3.26, 20.34], [1.54, 2.24, 21.92], [3.08, 1.17, 21.88], [0.0, 0.11, 23.46], [1.54, 3.32, 23.5], [1.53, 6.3, 6.78], [3.07, 5.48, 6.54], [3.08, 4.35, 8.01], [1.54, 7.64, 8.04], [1.54, 6.52, 9.62], [3.07, 5.43, 9.59], [3.08, 4.35, 11.13], [1.54, 7.62, 11.13], [1.54, 6.53, 12.67], [0.0, 5.44, 12.67], [0.0, 4.35, 14.21], [1.54, 7.61, 14.21], [1.54, 6.53, 15.74], [0.0, 5.44, 15.74], [0.0, 4.35, 17.28], [1.54, 7.61, 17.28], [1.54, 6.53, 18.81], [3.08, 5.45, 18.79], [0.0, 4.33, 20.29], [1.54, 7.62, 20.36], [1.54, 6.47, 21.86], [0.0, 5.41, 21.79], [0.0, 4.36, 23.31], [1.54, 7.4, 23.44], [1.53, 10.65, 6.78], [3.07, 9.83, 6.54], [3.08, 8.7, 8.01], [1.54, 11.99, 8.04], [1.54, 10.87, 9.62], [3.07, 9.79, 9.59], [3.08, 8.7, 11.13], [1.54, 11.97, 11.13], [1.54, 10.88, 12.67], [0.0, 9.79, 12.67], [0.0, 8.7, 14.21], [1.54, 11.96, 14.21], [1.54, 10.88, 15.74], [0.0, 9.79, 15.74], [0.0, 8.7, 17.28], [1.54, 11.96, 17.28], [1.54, 10.88, 18.83], [3.08, 9.8, 18.83], [0.0, 8.71, 20.36], [1.54, 11.96, 20.38], [1.54, 10.89, 21.95], [3.08, 9.78, 21.94], [3.08, 8.49, 23.33], [1.54, 12.06, 23.4], [3.07, 1.89, 36.66], [1.54, 0.25, 35.87], [3.08, 0.25, 34.91], [1.54, 11.67, 34.13], [0.0, 0.26, 32.32], [1.54, 11.67, 31.57], [0.0, 1.89, 30.54], [1.54, 0.26, 29.8], [0.0, 1.88, 27.93], [1.54, 0.26, 27.15], [0.0, 0.25, 26.17], [1.54, 11.62, 25.46], [3.07, 11.67, 36.66], [1.54, 10.04, 35.87], [3.08, 10.04, 34.91], [1.54, 8.41, 34.13], [0.0, 10.04, 32.32], [1.54, 8.41, 31.57], [0.0, 11.68, 30.54], [1.54, 10.05, 29.81], [0.0, 11.7, 27.99], [1.54, 10.04, 27.28], [0.0, 10.05, 26.31], [1.54, 8.39, 25.45], [3.07, 8.41, 36.66], [1.54, 6.78, 35.87], [3.08, 6.78, 34.91], [1.54, 5.15, 34.13], [0.0, 6.78, 32.32], [1.54, 5.15, 31.57], [0.0, 8.41, 30.54], [1.54, 6.77, 29.8], [0.0, 8.4, 27.99], [1.54, 6.77, 27.22], [0.0, 6.77, 26.27], [1.54, 5.19, 25.31], [3.07, 5.15, 36.66], [1.54, 3.52, 35.87], [3.08, 3.52, 34.91], [1.54, 1.89, 34.13], [0.0, 3.52, 32.32], [1.54, 1.89, 31.57], [0.0, 5.15, 30.54], [1.54, 3.52, 29.79], [0.0, 5.14, 27.95], [1.54, 3.52, 27.16], [0.0, 3.53, 26.23], [1.54, 1.96, 25.32]], "relaxed_positions_A": [[1.53, 1.95, 6.78], [3.07, 1.13, 6.54], [3.08, 0.0, 8.01], [1.54, 3.29, 8.04], [1.54, 2.17, 9.62], [3.07, 1.08, 9.59], [3.08, 0.0, 11.13], [1.54, 3.27, 11.13], [1.54, 2.18, 12.67], [0.0, 1.09, 12.67], [0.0, 0.0, 14.21], [1.54, 3.26, 14.21], [1.54, 2.18, 15.74], [0.0, 1.09, 15.74], [0.0, 0.0, 17.28], [1.54, 3.26, 17.28], [1.54, 2.16, 18.82], [0.0, 1.08, 18.82], [0.0, 0.01, 20.37], [1.54, 3.27, 20.34], [1.54, 2.22, 21.9], [3.08, 1.16, 21.86], [0.0, 0.2, 23.47], [1.54, 3.24, 23.54], [1.53, 6.3, 6.78], [3.07, 5.48, 6.54], [3.08, 4.35, 8.01], [1.54, 7.64, 8.04], [1.54, 6.52, 9.62], [3.07, 5.43, 9.59], [3.08, 4.35, 11.13], [1.54, 7.62, 11.13], [1.54, 6.53, 12.67], [0.0, 5.44, 12.67], [0.0, 4.35, 14.21], [1.54, 7.61, 14.21], [1.54, 6.53, 15.74], [0.0, 5.44, 15.74], [0.0, 4.35, 17.28], [1.54, 7.61, 17.28], [1.54, 6.54, 18.82], [3.08, 5.45, 18.8], [0.0, 4.34, 20.31], [1.54, 7.62, 20.38], [1.54, 6.47, 21.89], [0.0, 5.4, 21.84], [0.0, 4.29, 23.34], [1.54, 7.47, 23.44], [1.53, 10.65, 6.78], [3.07, 9.83, 6.54], [3.08, 8.7, 8.01], [1.54, 11.99, 8.04], [1.54, 10.87, 9.62], [3.07, 9.79, 9.59], [3.08, 8.7, 11.13], [1.54, 11.97, 11.13], [1.54, 10.88, 12.67], [0.0, 9.79, 12.67], [0.0, 8.7, 14.21], [1.54, 11.96, 14.21], [1.54, 10.88, 15.74], [0.0, 9.79, 15.74], [0.0, 8.7, 17.28], [1.54, 11.96, 17.28], [1.54, 10.88, 18.84], [3.08, 9.79, 18.83], [0.0, 8.72, 20.38], [1.54, 11.97, 20.39], [1.54, 10.92, 21.98], [3.08, 9.81, 21.96], [3.08, 8.55, 23.36], [1.54, 12.1, 23.46], [3.07, 1.71, 36.76], [1.54, 0.08, 35.96], [3.07, 0.08, 35.01], [1.54, 11.5, 34.23], [0.0, 0.08, 32.41], [1.54, 11.5, 31.67], [-0.0, 1.71, 30.64], [1.54, 0.09, 29.89], [0.0, 1.72, 28.0], [1.54, 0.07, 27.22], [0.0, 0.06, 26.3], [1.54, 11.44, 25.47], [3.07, 11.5, 36.76], [1.54, 9.87, 35.96], [3.07, 9.87, 35.01], [1.54, 8.24, 34.23], [0.0, 9.87, 32.41], [1.54, 8.24, 31.67], [-0.0, 11.5, 30.64], [1.54, 9.87, 29.91], [0.0, 11.51, 28.09], [1.54, 9.88, 27.35], [0.0, 9.9, 26.41], [1.54, 8.29, 25.46], [3.07, 8.24, 36.76], [1.54, 6.6, 35.96], [3.07, 6.61, 35.01], [1.54, 4.97, 34.23], [0.0, 6.61, 32.41], [1.54, 4.98, 31.67], [-0.0, 8.24, 30.64], [1.54, 6.6, 29.89], [0.0, 8.24, 28.06], [1.54, 6.63, 27.22], [0.0, 6.61, 26.29], [1.54, 4.97, 25.38], [3.07, 4.98, 36.76], [1.54, 3.34, 35.96], [3.07, 3.34, 35.01], [1.54, 1.71, 34.23], [0.0, 3.35, 32.41], [1.54, 1.71, 31.67], [-0.0, 4.98, 30.64], [1.54, 3.35, 29.87], [0.0, 4.97, 28.0], [1.54, 3.34, 27.19], [0.0, 3.35, 26.28], [1.54, 1.77, 25.35]], "largest_force_eV_per_A": 0.038}, "notes_on_the_results": {"warnings": ["Alone, the slab of SiC has states deep in its gap, as a face that isn't fully reconstructed does. Its bare levels, the dipole and the work may therefore be far from a real surface's."]}, "run_times": ["structure search with the learned potential PET-MAD and D3 (120 atoms): 328 s on 16 vCPUs (AMD EPYC).", "r²SCAN+rVV10 potentials and edges of a bulk crystal in our DFT code (2 atoms): 6 s on 16 vCPUs (Intel Xeon).", "HSE06 band edges of a bulk crystal in our DFT code (2 atoms): 8 s on 16 vCPUs (Intel Xeon).", "r²SCAN+rVV10 relaxation of a slab in our DFT code, 5 runs (48 to 120 atoms): 52 to 676 s each on 16 vCPUs (AMD EPYC, Intel Xeon).", "r²SCAN+rVV10 single point of a slab in our DFT code, 5 runs (48 to 120 atoms): 23 to 196 s each on 16 vCPUs (AMD EPYC)."]}